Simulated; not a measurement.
{"film": "amorphous Ga₂O₃", "defect": "one H in an oxygen vacancy", "series": "Single H atoms in oxygen vacancies in amorphous Ga₂O₃, from site to site", "method": "Plane-wave PAW DFT in our DFT code, at the one k-point (¼, ¼, ¼) and at the film's own fixed lattice. r²SCAN found the structures, with the middle of a smooth cutoff at 330 eV in the searches and then at 540 eV. HSE06, DD-PBE0 and HISS are single points at those structures, at 510 eV. DD-PBE0 has 1/ε∞ = 0.307 of exact exchange, by the film's calculated ε∞, and HISS is a double range-separated hybrid. An even number of electrons was relaxed without spin, and then tested for a lower magnetic state in r²SCAN, but in the hybrids only at saddles with a narrow gap. \"HSE06, relaxed\" is no single point, but has each structure converged again in HSE06. At each charge DFT relaxed starting structures about the site, and for a full shell that stayed there a learned potential proposed more. The lowest form at the site was taken, which needn't be the lowest in the cell. Where hops were searched, it then settled, step by step, into any lower minimum that it reaches with its electrons kept, either over less than 0.2 eV or, if that minimum is no hop away, by a way no higher than its lowest hop. Values are for the settled form unless they say otherwise. Only forms with the H on metal were searched, and a hydroxyl beside trapped electrons may lie lower. Further electrons count as the defect's if a metal within 4.2 Å of the H has a good share of them, so their trap may be a new bond beside it. Some starts at −1 moved metals or an O by 1 to 3 Å to make room for one, and how fast such a form arises is unknown. The learned potential followed up only the first round of those starts, and only where that gave a new or lower form. A hop moves an O or H by over 1.5 Å to another site, or changes what an H is bonded to. It keeps any trapped electrons at every minimum and saddle on its way, and in r²SCAN has a barrier back of at least 0.15 eV. Its barrier is r²SCAN's highest saddle over the start, with no zero-point energy or correction for images. Where it has several, those within 0.1 eV of that one were tested too, and some lower ones, as where its prefactor is large. Its rate adds the waiting time over any of them that lengthens the wait by a quarter or more in some method. An untested one may still be the slowest. A rate is along that one way, and counts no time in any minimum but the start. A hop's end may fall further. A single hop may be undone, so these aren't the activation energies of diffusion. Climbing-image nudged elastic bands (NEBs) ran towards the likeliest neighbouring minima. A saddle was sought at each hump, and any that converged was relaxed down both sides, until saddles, or NEBs with no hump, joined the two ends, or a few rounds had run. The lowest hops found are given, with each sort of end in turn. Rates are from harmonic transition-state theory with quantum modes and no thermal expansion, times Skodje and Truhlar's tunnelling factor for a parabolic barrier. A prefactor is one saddle's rate divided by exp(−barrier/kT), so it includes the zero-point energy, which the barrier leaves out. Every method's rate has r²SCAN's prefactor, in which any other mode within 15 cm⁻¹ of zero counts as 15. The modes are the whole cell's, at the lower cutoff. Structures and charges are r²SCAN's. In, Ga and Zn count as bonded to O within 2.65, 2.35 and 2.5 Å, and to H within 2.45, 2.2 and 2.25. A bond to O is broken or made if it passes that by 0.15 Å on both sides. Coordinates are in Å from the O, the vacant site, the H or the middle of two H.", "film's_making": "The film is modelled by 8 cubic, periodic and stoichiometric cells of 180 atoms, with no surface and no hydrogen of their own. A learned potential cooled each from a melt, at 10 K/ps from 1,900 to 700 K, at no pressure. r²SCAN relaxed the cells to zero pressure, though a cube keeps a shear stress of about 1 GPa, and aged them: it put a vacancy (neutral, and +2) or a proton at each O, or a hydride beside each metal atom, relaxed, undid that and relaxed again, and kept any form that was over 0.04 eV lower with no O–O or metal–metal bond. A wider search can still find lower ones. A sputtered or ALD film isn't made so, and its structure may differ.", "known_errors": "At 34 sites r²SCAN's search was repeated with twice the effort and another seed. Of their 50 lowest barriers, 37 stayed within 0.05 eV. The rest moved by a median of 24%, and three several-fold, mostly as the defect began in another form. At the full cutoff and with opposite finite differences, 12 hops' r²SCAN prefactors moved by 0.08 of a decade (root mean square; 20%), but the harmonic approximation itself wasn't tested. Converged again in cells eight times as large, in r²SCAN at the lower cutoff, 61 barriers moved by 0.10 eV (root mean square; 12% of their mean), and most where the defect rearranges the film widely. Nine more had saddles whose filled level lay over r²SCAN's conduction edge or within 0.3 eV of it, and at least four of those ionised. Even with their electrons kept at the defect, the nine fell by 25% on average (17% in HSE06 at those structures), and two by over 75%. At the same structures, 31 r²SCAN barriers differed in VASP by 0.05 eV (root mean square; 6%). Against the RPA at the same structures, 36 barriers of defects with H were on average 12% lower in r²SCAN, and 7 to 8% in HSE06 and DD-PBE0, while HISS's scattered by 12%. For 24 of bare vacancies, the root mean square difference was 5% in HSE06 and DD-PBE0, 10% in r²SCAN and 14% in HISS.", "lab_check": "We found no measured barrier or rate that is known to be this defect's, so these values are unchecked. Models of films' anneals and transistors' drift that were built on like calculations have missed their tests against measurements.", "cell": {"atoms": "Ga72 O108", "side_Å": 12.74, "film's_density_g/cm³": 5.26}, "site": "cell 3, site 144 (Ga3), an O that was chosen at random, apart from its cell's others", "charges": [{"charge": "+1", "start": {"vacant_O_site_in_the_perfect_film": {"its_metals_(and_how_many_O_each_has)": "Ga at 1.86 Å (5 O), Ga at 1.89 Å (5 O), Ga at 1.96 Å (5 O)", "Bader_charge_e": -1.32, "electron's_potential_energy_over_the_mean_at_O_eV": -0.2}, "hydrogen_is": "H on metal", "hydrogen": [{"nearest_O_Å": 2.75, "its_metals": "Ga at 1.56 Å (3 O)", "Bader_charge_e": -0.41}]}, "search": "36 relaxations at neighbouring places, 17 NEBs and 21 saddles", "hops": [{"hop": "H moves among the metals", "saddles_on_the_way": 2, "H_moves_Å": [1.7], "film's_change": {"furthest_move": "O by 2.15 Å", "move_over_0.5_Å": "8 O and 2 Ga", "bonds_broken": "5 Ga–O", "bonds_made": "6 Ga–O"}, "saddle": {"its_unstable_mode_moves_most": "O", "hydrogen": [{"nearest_O_Å": 2.495, "its_metals": "Ga at 1.59 Å (4 O)", "Bader_charge_e": -0.44}], "moving_O's_metals": "Ga at 1.82 Å (5 O), Ga at 1.86 Å (5 O), Ga at 2.29 Å (5 O), Ga at 2.32 Å (5 O)", "atoms_within_3.5_Å_of_the_moving_O_xyz": "O 0.00 0.00 0.00; Ga -1.11 1.44 -0.04; Ga -0.08 -1.32 -1.31; Ga -1.03 -0.91 1.83; Ga 1.87 1.32 -0.38; O 0.42 -2.37 0.24; O 0.46 2.41 -0.73; O -1.84 0.84 1.72; O 0.64 -0.54 2.62; Ga 1.94 -1.43 1.41; O 2.65 0.24 0.85; O -1.03 -0.35 -2.72; O 1.66 -1.16 -2.13; O -2.68 0.81 -0.96; O -2.58 -1.51 0.93; O -1.83 -2.33 -1.43", "imaginary_wavenumber_cm⁻¹": 120}, "end": {"hydrogen_is": "H on metal", "hydrogen": [{"nearest_O_Å": 2.389, "its_metals": "Ga at 1.55 Å (4 O)", "Bader_charge_e": -0.38}]}, "end_over_the_start_eV": {"r²SCAN": 0.34, "HSE06": 0.34, "DD-PBE0": 0.38, "HISS": 0.46, "HSE06, relaxed": 0.34}, "barrier_eV": {"r²SCAN": 0.82, "HSE06": 0.89, "DD-PBE0": 0.97, "HISS": 1.16, "HSE06, relaxed": 0.88}, "barrier's_range_across_methods": {"eV": 0.34, "percent_of_their_mean": 36}, "zero-point_change_eV": -0.06, "other_saddles_that_slow_it": [{"over_r²SCAN's_highest_eV": {"r²SCAN": -0.02, "HSE06": -0.04, "DD-PBE0": -0.07, "HISS": -0.11}, "imaginary_wavenumber_cm⁻¹": 79, "zero-point_change_eV": -0.05, "prefactor_THz": {"100 °C": 27.0, "250 °C": 20.0, "400 °C": 18.0}}], "rates": {"100 °C": {"prefactor_THz": 75.0, "log10_of_the_rate_per_second": {"r²SCAN": 2.4, "HSE06": 1.6, "DD-PBE0": 0.6, "HISS": -1.9, "HSE06, relaxed": 1.7}, "range_in_decades": 4.2, "H's_rate_over_D's": 1.1}, "250 °C": {"prefactor_THz": 58.0, "log10_of_the_rate_per_second": {"r²SCAN": 5.4, "HSE06": 4.9, "DD-PBE0": 4.2, "HISS": 2.5, "HSE06, relaxed": 5.0}, "range_in_decades": 2.9, "H's_rate_over_D's": 1.1}, "400 °C": {"prefactor_THz": 52.0, "log10_of_the_rate_per_second": {"r²SCAN": 7.1, "HSE06": 6.7, "DD-PBE0": 6.2, "HISS": 4.8, "HSE06, relaxed": 6.7}, "range_in_decades": 2.2, "H's_rate_over_D's": 1.0}}, "notes": ["Its rates, and H's over D's (in r²SCAN), count the other saddle given too, while the barrier and the prefactor beside them are those of r²SCAN's highest alone. A height over it is from single points at both saddles, as the search left them, with spin tested only at a narrow gap. Relaxed HSE06 takes HSE06's."]}, {"hop": "from H on metal to a hydroxyl", "saddles_on_the_way": 1, "H_moves_Å": [3.96], "film's_change": {"furthest_move": "O by 0.99 Å", "move_over_0.5_Å": "1 O and 1 Ga", "bonds_made": "2 Ga–O"}, "saddle": {"its_unstable_mode_moves_most": "H", "hydrogen": [{"nearest_O_Å": 1.326, "next_O_Å": 2.46, "between_those_O_Å": 2.86, "nearest_O's_metals": "Ga at 1.81 Å (4 O), Ga at 1.86 Å (4 O)", "its_metals": "Ga at 1.77 Å (3 O)", "Bader_charge_e": 0.14}], "atoms_within_3.5_Å_of_the_moving_H_xyz": "H 0.00 0.00 0.00; O -1.13 -0.28 -0.63; Ga 0.70 0.60 1.51; Ga -1.01 1.03 -1.87; O -1.15 0.71 2.05; Ga -1.64 -2.03 -0.29; O 0.09 -2.68 -0.60; Ga -2.07 1.81 0.88; O 0.71 1.06 -2.60; O -1.31 2.49 -0.73; Ga 2.30 0.21 -2.00; O 1.82 -0.65 2.57; O 2.99 -1.10 -0.84; O -2.66 -1.80 1.27; Ga 3.10 -1.17 1.04", "imaginary_wavenumber_cm⁻¹": 1175}, "end": {"hydrogen_is": "a hydroxyl", "hydrogen": [{"nearest_O_Å": 1.042, "next_O_Å": 1.48, "between_those_O_Å": 2.49, "nearest_O's_metals": "Ga at 1.85 Å (4 O), Ga at 1.91 Å (4 O)", "Bader_charge_e": 0.64}], "trapped_electrons": {"of_the_highest_filled_level": "Ga with 3 O has 29% (and gains 0.83 e), Ga with 4 O has 18% (and gains 0.44 e)", "closest_of_those_metals": "Ga–Ga at 3.05 Å, against 3.65 in the perfect film"}}, "end_over_the_start_eV": {"r²SCAN": 0.37, "HSE06": 0.33, "DD-PBE0": 0.4, "HISS": 0.58, "HSE06, relaxed": 0.32}, "barrier_eV": {"r²SCAN": 1.27, "HSE06": 1.31, "DD-PBE0": 1.37, "HISS": 1.5, "HSE06, relaxed": 1.31}, "barrier's_range_across_methods": {"eV": 0.23, "percent_of_their_mean": 17}, "zero-point_change_eV": -0.06, "rates": {"100 °C": {"prefactor_THz": 92.0, "log10_of_the_rate_per_second": {"r²SCAN": -3.1, "HSE06": -3.8, "DD-PBE0": -4.6, "HISS": -6.2, "HSE06, relaxed": -3.8}, "range_in_decades": 3.1, "H's_rate_over_D's": 3.2}, "250 °C": {"prefactor_THz": 36.0, "log10_of_the_rate_per_second": {"r²SCAN": 1.4, "HSE06": 0.9, "DD-PBE0": 0.3, "HISS": -0.9, "HSE06, relaxed": 0.9}, "range_in_decades": 2.2, "H's_rate_over_D's": 2.1}, "400 °C": {"prefactor_THz": 25.0, "log10_of_the_rate_per_second": {"r²SCAN": 3.9, "HSE06": 3.6, "DD-PBE0": 3.1, "HISS": 2.2, "HSE06, relaxed": 3.6}, "range_in_decades": 1.7, "H's_rate_over_D's": 1.8}}}, {"hop": "from H on metal to a hydroxyl", "saddles_on_the_way": 1, "H_moves_Å": [1.92], "film's_change": {"furthest_move": "Ga by 0.31 Å"}, "saddle": {"its_unstable_mode_moves_most": "H", "hydrogen": [{"nearest_O_Å": 1.332, "next_O_Å": 2.36, "between_those_O_Å": 2.58, "nearest_O's_metals": "Ga at 1.88 Å (4 O), Ga at 2.07 Å (5 O), Ga at 2.13 Å (6 O)", "its_metals": "Ga at 1.71 Å (3 O)", "Bader_charge_e": 0.11}], "atoms_within_3.5_Å_of_the_moving_H_xyz": "H 0.00 0.00 0.00; O -0.05 1.30 0.29; Ga -0.14 -1.44 0.91; O 0.75 -0.21 2.22; Ga -0.24 1.90 -1.47; O -2.11 0.45 -1.44; Ga 1.71 1.47 1.49; O -1.98 -1.44 1.41; Ga -2.85 -0.42 0.11; Ga -1.27 1.80 1.89; O 2.95 0.73 0.16; O 1.41 1.49 -2.27; O -2.88 1.27 0.99; Ga -1.85 -1.09 -2.52; O -0.13 -1.03 -3.24; O 0.93 -2.71 1.87; O -2.37 -2.23 -1.25", "imaginary_wavenumber_cm⁻¹": 1195}, "end": {"hydrogen_is": "a hydroxyl", "hydrogen": [{"nearest_O_Å": 0.989, "next_O_Å": 2.2, "between_those_O_Å": 2.57, "nearest_O's_metals": "Ga at 1.91 Å (5 O), Ga at 2.15 Å (5 O), Ga at 2.22 Å (6 O)", "Bader_charge_e": 0.51}], "trapped_electrons": {"of_the_highest_filled_level": "Ga with 3 O has 37% (and gains 1.10 e)"}}, "end_over_the_start_eV": {"r²SCAN": 1.16, "HSE06": 1.16, "DD-PBE0": 1.22, "HISS": 1.37, "HSE06, relaxed": 1.15}, "barrier_eV": {"r²SCAN": 1.54, "HSE06": 1.62, "DD-PBE0": 1.7, "HISS": 1.85, "HSE06, relaxed": 1.62}, "barrier's_range_across_methods": {"eV": 0.31, "percent_of_their_mean": 19}, "zero-point_change_eV": -0.06, "rates": {"100 °C": {"prefactor_THz": 140.0, "log10_of_the_rate_per_second": {"r²SCAN": -6.6, "HSE06": -7.7, "DD-PBE0": -8.8, "HISS": -10.8, "HSE06, relaxed": -7.7}, "range_in_decades": 4.2, "H's_rate_over_D's": 3.0}, "250 °C": {"prefactor_THz": 56.0, "log10_of_the_rate_per_second": {"r²SCAN": -1.1, "HSE06": -1.9, "DD-PBE0": -2.6, "HISS": -4.0, "HSE06, relaxed": -1.9}, "range_in_decades": 3.0, "H's_rate_over_D's": 2.0}, "400 °C": {"prefactor_THz": 39.0, "log10_of_the_rate_per_second": {"r²SCAN": 2.1, "HSE06": 1.5, "DD-PBE0": 0.9, "HISS": -0.2, "HSE06, relaxed": 1.5}, "range_in_decades": 2.3, "H's_rate_over_D's": 1.7}}}]}], "note_on_the_runs": "A run of rough relaxations has up to four, with the time of all and the steps of the longest.", "run_times": ["rough r²SCAN relaxations of a search, in our DFT code, 9 runs (180 atoms): 367 to 749 s each on 8 vCPUs (AMD EPYC).", "rough r²SCAN bands, with their saddles and descents, in our DFT code, 17 runs (180 atoms): 438 to 2,325 s each on 8 vCPUs (AMD EPYC, Intel Xeon).", "r²SCAN saddle search and single point, in our DFT code, 3 runs (180 atoms): 302 to 450 s each on 8 vCPUs (AMD EPYC).", "single points in HSE06, DD-PBE0, HISS, with the search for lower states, in our DFT code, 6 runs (180 atoms): 37 to 54 s each on one H200.", "HSE06 saddle search and single point, in our DFT code, 3 runs (180 atoms): 25 to 35 s each on one H200.", "r²SCAN relaxation and single point, in our DFT code, 3 runs (180 atoms): 244 to 266 s each on 8 vCPUs (AMD EPYC).", "HSE06 relaxation and single point, in our DFT code, 3 runs (180 atoms): 22 to 24 s each on one H200.", "the whole cell's rough r²SCAN force constants, by finite differences, in our DFT code, 4 runs (180 atoms): 184 to 197 s each on one H200.", "the whole cell's rough r²SCAN force constants, by finite differences, in our DFT code (180 atoms): 220 s on one H100.", "single points in r²SCAN, HSE06, DD-PBE0, HISS, with the search for lower states, in our DFT code, 2 runs (180 atoms): 39 to 41 s each on one H100."]}